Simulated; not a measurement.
{"property": "how strain changes a point defect's energies", "host": "wurtzite GaN", "formula": "GaN", "defect": "an interstitial Cu", "symbol": "Cu_i", "method": "Plane-wave PAW DFT, in a supercell of 156 sites with one k-point away from Γ, Gaussian smearing of 0.01 eV and no symmetry, at 0 K and without vibrations, dispersion or spin–orbit coupling. Each charge starts from its own lowest site, structure and spin, which a search of many sites, rebonded shapes and random moves had found in r²SCAN and HSE06, without strain. HSE06 relaxed the atoms to 0.005 eV/Å without strain, and to 0.01 at each strain of the series. DD-r²SCAN and r²SCAN each moved the atoms again, without strain. Each method has its own lattice and elastic constants, and its cutoff's middle is 510 eV in HSE06, 570 eV in DD-r²SCAN and 570 eV in r²SCAN. DD-r²SCAN is a dielectric-dependent global hybrid on r²SCAN, whose 18.4% of exact exchange is the inverse of r²SCAN's optical permittivity. G₀W₀ gives only the slope of the host's gap, on r²SCAN's orbitals and lattice and among 6×6×2 k-points, and warned that its gap or screening isn't converged. Each relaxed cell was searched for lower electronic states. A strained one starts from the unstrained structure and magnetic order, so another form may come lower under strain. Dipoles come from the stress less the perfect supercell's, averaged over the defect's own symmetry. Charged formation energies have Kumagai and Oba's correction, with r²SCAN's static permittivity and its slope in the strain. Their dipoles take the band edge's own slope, in place of the program's estimated offset.", "known_error": "Against measurements, and as a share of their mean size, HSE06 missed the volumes of 12 dopants in Si, Ge, GaAs and diamond by 20% on average, the pressure shifts of 16 levels in Si, Ge, GaAs and InP by 19%, and the traceless dipoles of 6 defects in Si and diamond by 26%, with every clear sign right. Most of those levels' shifts are largely the band's own. No other host was checked, and so no oxide or nitride.", "definitions": "Strain and stress are positive in tension. The conventional cell's a lies along x and its b in the plane of x and y, and tensors are listed as xx, yy, zz, yz, xz and xy. The elastic dipole is minus the formation energy's slope in the strain, with the atoms' chemical potentials fixed. The relaxation volume is that energy's slope in the pressure, where 1 Å³ is 6.24 meV/GPa. It's the crystal's change of volume at a fixed number of sites. An atom's listed neighbours are only its nearest, and may leave out bonds that are over about a tenth longer. A charged defect's values depend on where its electrons go, and have the Fermi level tied to the valence band's top unless they name the conduction band. Where a strain splits either edge, dipoles and slopes take its mean, while the series takes the highest valence state and the lowest conduction one. Under biaxial strain the crystal is a film on the named plane with a free face, and under uniaxial stress a bar along the named direction with free sides, both by linear elasticity. The values hold only for the printed form and its copies under the host's symmetry. Any form on an unlike site or along an unlike bond (basal instead of along c, or the reverse) wasn't strained, though it can lie close in energy and have slopes of the other sign.", "notes": [], "host_crystal": {"space_group": "P6_3mc", "a_b_c_Å": {"HSE06": [3.185, 3.185, 5.178], "DD-r²SCAN": [3.171, 3.171, 5.157], "r²SCAN": [3.184, 3.184, 5.184]}, "volume_per_atom_Å3": {"HSE06": 11.37, "DD-r²SCAN": 11.23, "r²SCAN": 11.38}, "bulk_modulus_GPa": {"HSE06": 199, "DD-r²SCAN": 209, "r²SCAN": 196}, "elastic_constants_in_HSE06_GPa": {"C11": 368, "C12": 134, "C13": 96, "C33": 402, "C44": 101, "C66": 117}, "band_gap_eV": {"HSE06": 3.22, "DD-r²SCAN": 3.81, "r²SCAN": 2.37}, "gap_under_pressure_meV_per_GPa": {"HSE06": 38.6, "DD-r²SCAN": 37.6, "r²SCAN": 35.7, "G₀W₀": 46.2}, "dipole_to_add_per_unit_charge_for_the_conduction_band_in_HSE06_eV": [5.9, 5.9, 11.2, 0.0, 0.0, 0.0]}, "states": [{"charge": 1, "net_spin_μB": 0, "structure_in_HSE06": {"point_group_within_0.1_Å": "3m", "in_words": "One Cu lies between the sites, with 3 N at 2.00 Å and 6 Ga at 2.38 Å.", "nearest_atoms_Å": ["Cu 0.00 0.00 0.00", "N 1.64 0.94 0.66", "N -1.64 0.94 0.66", "N 0.00 -1.89 0.66", "Ga 1.67 0.96 -1.39", "Ga -1.67 0.96 -1.39", "Ga 1.69 -0.98 1.37", "Ga 0.00 -1.93 -1.39", "Ga 0.00 1.95 1.37", "Ga -1.69 -0.98 1.37"]}, "Bader_charges_and_volumes_in_HSE06": "Cu +0.45 e and 9.3 Å³; the perfect host's Ga +1.69 e and 9.1 Å³; the perfect host's N -1.69 e and 13.7 Å³", "elastic_dipole_eV": {"HSE06": [14.6, 14.6, 10.9, 0.0, 0.0, 0.0], "DD-r²SCAN": [15.1, 15.1, 11.1, 0.0, 0.0, 0.0], "r²SCAN": [15.1, 15.1, 11.4, 0.0, 0.0, 0.0]}, "relaxation_volume_Å3": {"HSE06": 10.8, "DD-r²SCAN": 10.6, "r²SCAN": 11.3}, "relaxation_volume_with_the_Fermi_level_at_the_conduction_band_Å3": {"HSE06": 17.0, "DD-r²SCAN": 16.6, "r²SCAN": 17.0}, "slopes_of_the_formation_energy": {"meV_per_%_of_biaxial_strain": {"(0 0 1)": {"HSE06": -240, "DD-r²SCAN": -248, "r²SCAN": -249}}, "meV_per_%_of_strain_under_uniaxial_stress": {"[1 0 0]": {"HSE06": -82, "DD-r²SCAN": -83, "r²SCAN": -84}}}}], "agreement_of_the_methods": "Each of the defect's volumes and slopes has 3 methods. Of the 4 that aren't close to zero, they agree on every sign, and their range is a median 3% of the largest size.", "series_in_HSE06": {"hydrostatic_pressure": {"volume_change_%": [-1.5, 0.0, 1.5], "pressure_GPa": [3.09, 0.0, -2.88], "band_gap_eV": [3.341, 3.225, 3.11], "charge_+1": {"change_in_formation_energy_meV": [204, 0, -196], "the_same_at_the_conduction_band_meV": [320, 0, -311], "mean_distance_from_Cu_to_its_3_nearest_N_Å": [1.998, 2.002, 2.006]}}, "biaxial_strain_on_(0 0 1)": {"strain_%": [-2.0, -1.0, 0.0, 1.0, 2.0], "stress_GPa": [-9.77, -4.71, 0.0, 4.37, 8.4], "volume_change_per_unit_strain": 1.52, "band_gap_eV": [3.321, 3.282, 3.225, 3.094, 2.944], "rise_of_the_valence_top_beyond_its_mean_slope_meV": [15, 4, 0, 62, 137], "charge_+1": {"change_in_formation_energy_meV": [508, 247, 0, -176, -333], "the_same_at_the_conduction_band_meV": [604, 304, 0, -307, -614], "mean_distance_from_Cu_to_its_3_nearest_N_Å": [1.983, 1.992, 2.002, 2.011, 2.019]}}, "uniaxial_stress_along_[1 0 0]": {"strain_%": [-1.0, 0.0, 1.0], "stress_GPa": [-3.15, 0.0, 3.02], "volume_change_per_unit_strain": 0.52, "band_gap_eV": [3.206, 3.225, 3.166], "rise_of_the_valence_top_beyond_its_mean_slope_meV": [39, 0, 36], "charge_+1": {"change_in_formation_energy_meV": [120, 0, -47], "the_same_at_the_conduction_band_meV": [101, 0, -106], "mean_distance_from_Cu_to_its_3_nearest_N_Å": [1.999, 2.002, 2.005]}}}, "run_times": ["HSE06 relaxation and search for lower states of the perfect supercell, in the DFT code (156 atoms): 30 s on one H200.", "HSE06 relaxation and search for lower states, in the DFT code (157 atoms): 29 s on one H200.", "HSE06 relaxations and searches for lower states under strain of the perfect supercell, in the DFT code, 3 runs (156 atoms): 46 to 88 s each on one H200.", "HSE06 relaxations and searches for lower states under strain, in the DFT code (157 atoms): 183 s on one H200.", "DD-r²SCAN relaxation and search for lower states of the perfect supercell, in the DFT code (156 atoms): 40 s on one H200.", "DD-r²SCAN relaxation and search for lower states, in the DFT code (157 atoms): 39 s on one H200.", "r²SCAN relaxation and search for lower states of the perfect supercell, in the DFT code (156 atoms): 181 s on 8 vCPUs (AMD EPYC).", "r²SCAN relaxation and search for lower states, in the DFT code (157 atoms): 179 s on 8 vCPUs (AMD EPYC)."]}